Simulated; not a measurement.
{"material": "Pca2₁ Bi₂WO₆(010) on P4/nmm NdSF(001)", "family": "junctions of semiconductors and insulators", "design": {"substrate": "NdSF", "film": "Bi2WO6", "fit": 1}, "method": "Our DFT code. r²SCAN+rVV10 with PAW at 480 eV and a dipole correction, on two stoichiometric slabs that meet at one interface, in vacuum. A metal's slab is about 12 Å thick, and another's about 18 to 22 Å, or less in the densest crystals. The learned potential PET-MAD, with D3, thins the strained film, relaxes each slab's far face, and searches the placings of a few stored endings. It moves a magnetic metal, and some other magnets, only as a whole, and those thin as a usual metal does. For up to three pairs of endings, DFT then relaxes up to 6 Å on each side of the interface, with the rest of the film rigid, and the same atoms of each slab alone. The values are those of the pair with the highest work of separation less the cost of its two cuts, which is the potential's less what the bare slabs gain in DFT. Band edges are the unstrained bulk crystals' in HSE06, plus spin–orbit shifts from r²SCAN in VASP where an element is as heavy as Cu (in a magnet, only with Se, Br, Te or I). They are lined up by the atoms' potentials in each slab's middle, and followed to the interface along any field there. Where a metal's carriers enter r²SCAN's own bands, they are read just behind the relaxed atoms. The crystals were relaxed once beforehand in VASP's r²SCAN+rVV10, and PET-MAD ranked their faces.", "check_against_measurements": {"summary": "The valence offsets were compared with published measurements on 103 pairs, whatever face was measured, and the conduction offsets on 40, many of them derived from measured gaps. They were 0.91 and 0.93 eV off (root mean square). Half of the valence offsets were within 0.38 eV, but 19 missed by over 1 eV, and the worst by 3.9 eV. Sorted afterwards, those with a face that is said to be made neutral by a partly filled plane, or with a warning of a field, did no better than predicting no change, and those with a gap of over 6 eV were about 1.2 eV off. The work and the dipole are unchecked. About a fifth of the library was added after this comparison: most of its magnets, ordered alloys and semimetals, every crystal of over 24 atoms, and those with Pr, Nd or a noble gas.", "properties": {"valence offset": {"bar": "missed, with a mean error in a change of 0.92 eV, against a bar of 0.35 and 1.76 for predicting no change", "least_change_taken_as_resolved": "0.95 eV"}, "conduction offset": {"bar": "missed, with a mean error in a change of 0.70 eV, against a bar of 0.35 and 1.42 for predicting no change", "least_change_taken_as_resolved": "0.95 eV"}}}, "no_result": "The band edges of bulk Bi₂WO₆ couldn't be calculated, so no DFT was run on the interface. The electrons did not reach self-consistency.", "run_times": ["r²SCAN+rVV10 potentials and edges of a bulk crystal in our DFT code, 2 runs (6 to 36 atoms): 4 to 12 s each on 16 vCPUs (AMD EPYC).", "HSE06 band edges of a bulk crystal in our DFT code (6 atoms): 16 s on 16 vCPUs (AMD EPYC).", "HSE06 band edges of a bulk crystal in our DFT code (36 atoms): 23 s on 60 vCPUs (AMD EPYC).", "structure search with the learned potential PET-MAD and D3 (108 atoms): 354 s on 16 vCPUs (AMD EPYC)."]}